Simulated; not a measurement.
{"material": "amorphous Si₈₁La₁₉ oxide", "family": "silicate, aluminate and oxynitride glasses", "design": {"Al": 0, "Mg": 0, "Sr": 0, "La": 19, "Y": 0, "Sc": 0, "Ta": 0, "Ti": 0, "nitrogen": 0}, "nominal_atomic_percent": {"Si": 27.88, "La": 6.54, "O": 65.58}, "method": "One small cell of this glass, which a learned potential quenched from the melt. r²SCAN in the DFT code relaxed the atoms without spin, in a cell whose volume the potential had set, and HSE06 was run on the result. A gap lies between a cell's highest filled and lowest empty levels at Γ, so tail and defect states count. The formation energy is from the elements' crystals and O₂ and N₂ molecules, with no correction. The quench is many orders of magnitude faster than any real melt's, and the glass has no hydrogen or pores, so a deposited film may be denser or lighter. This composition may crystallise or unmix when it is really melted.", "check_against_measurements": "None of these values has been checked against measurements.", "atoms_in_the_cell": {"La": 6, "O": 53, "Si": 22}, "shows_crystalline_order": false, "formation_energy_ev_per_atom": -3.099, "r2scan_gap_ev": 4.419, "hse06_gap_ev": 5.694, "relaxation": {"converged": true, "steps": 7, "energy_change_ev": -0.16, "largest_force_left_ev_per_angstrom": 0.021}, "structure_from_the_learned_potential": {"cubic_cell_side_angstrom": 10.74, "positions_angstrom": {"La": [[8.295, 4.422, 2.932], [0.338, 1.663, 7.748], [9.439, 0.979, 3.978], [5.481, 0.01, 1.809], [9.091, 10.014, 9.784], [6.798, 7.265, 0.105]], "O": [[9.1, 8.153, 0.547], [7.451, 10.606, 3.282], [5.999, 5.853, 4.339], [2.063, 2.726, 4.075], [4.255, 10.507, 6.273], [3.233, 8.924, 2.503], [4.469, 6.801, 9.609], [1.904, 3.753, 6.539], [7.04, 8.301, 4.68], [5.161, 9.042, 10.698], [10.273, 3.159, 3.357], [4.918, 3.942, 2.728], [1.778, 7.22, 3.888], [10.434, 5.785, 4.762], [7.771, 8.151, 8.703], [5.079, 4.372, 8.58], [7.309, 3.09, 9.458], [10.382, 0.447, 1.951], [6.357, 1.273, 6.023], [7.391, 0.677, 10.717], [10.464, 8.181, 5.842], [7.722, 2.903, 4.473], [5.739, 2.53, 0.736], [2.382, 0.671, 7.943], [8.772, 6.452, 6.734], [2.106, 0.064, 1.016], [6.663, 8.482, 2.106], [4.035, 2.348, 5.747], [2.611, 8.394, 10.693], [8.93, 1.813, 6.498], [10.246, 6.5, 2.354], [1.41, 4.857, 2.793], [0.103, 0.969, 10.168], [4.351, 7.842, 4.808], [6.191, 7.055, 6.737], [1.301, 2.487, 1.482], [7.279, 5.656, 8.716], [0.298, 3.784, 8.522], [1.966, 9.172, 6.618], [3.611, 4.782, 4.867], [10.392, 9.926, 7.871], [4.052, 4.558, 0.206], [7.025, 3.704, 6.921], [8.276, 2.905, 1.258], [6.51, 5.13, 1.089], [0.232, 0.088, 5.509], [0.716, 8.644, 1.673], [9.182, 8.691, 3.157], [3.808, 9.11, 8.403], [3.975, 6.38, 2.751], [0.671, 6.072, 7.173], [4.814, 0.651, 3.828], [2.586, 5.178, 8.727]], "Si": [[1.069, 3.263, 2.891], [0.385, 9.526, 6.455], [0.727, 1.036, 0.933], [7.539, 6.93, 7.672], [7.577, 9.006, 3.319], [2.906, 3.376, 5.306], [7.31, 2.29, 0.147], [7.511, 2.424, 6.022], [3.095, 10.12, 7.33], [0.663, 6.109, 3.478], [5.869, 7.301, 5.169], [4.623, 5.206, 3.686], [3.315, 7.647, 3.546], [6.682, 4.15, 8.414], [2.155, 9.214, 1.273], [10.274, 6.631, 6.174], [4.004, 5.218, 9.451], [4.873, 0.98, 5.392], [9.985, 8.061, 1.884], [1.344, 4.72, 7.783], [3.987, 8.396, 9.811], [5.288, 4.062, 1.14]]}}, "structure_relaxed_by_dft": {"cubic_cell_side_angstrom": 10.74, "positions_angstrom": {"La": [[8.284, 4.365, 2.925], [0.35, 1.681, 7.786], [9.472, 0.939, 4.04], [5.514, 0.031, 1.821], [9.125, 10.029, 9.784], [6.806, 7.288, 0.072]], "O": [[9.105, 8.123, 0.535], [7.433, 10.591, 3.321], [5.97, 5.837, 4.318], [2.013, 2.703, 4.118], [4.24, 10.465, 6.219], [3.239, 8.925, 2.486], [4.483, 6.817, 9.617], [1.895, 3.772, 6.556], [7.08, 8.25, 4.653], [5.183, 9.042, 10.689], [10.263, 3.143, 3.373], [4.909, 3.943, 2.7], [1.794, 7.239, 3.881], [10.482, 5.81, 4.773], [7.756, 8.134, 8.668], [5.092, 4.37, 8.632], [7.339, 3.091, 9.452], [10.388, 0.455, 1.988], [6.338, 1.251, 5.989], [7.399, 0.697, 10.732], [10.433, 8.209, 5.869], [7.698, 2.897, 4.474], [5.724, 2.556, 0.708], [2.387, 0.676, 7.902], [8.771, 6.432, 6.698], [2.108, 0.071, 1.012], [6.658, 8.483, 2.09], [3.994, 2.318, 5.776], [2.619, 8.416, 10.679], [8.897, 1.799, 6.511], [10.288, 6.503, 2.347], [1.428, 4.845, 2.826], [0.089, 0.976, 10.201], [4.381, 7.871, 4.759], [6.191, 7.043, 6.708], [1.308, 2.491, 1.505], [7.295, 5.644, 8.684], [0.325, 3.824, 8.576], [1.968, 9.134, 6.647], [3.602, 4.747, 4.848], [10.426, 9.903, 7.937], [4.008, 4.587, 0.215], [6.972, 3.676, 6.914], [8.273, 2.911, 1.254], [6.499, 5.141, 1.049], [0.23, 0.09, 5.579], [0.711, 8.662, 1.654], [9.182, 8.684, 3.132], [3.829, 9.141, 8.409], [3.96, 6.369, 2.741], [0.669, 6.096, 7.196], [4.792, 0.691, 3.802], [2.602, 5.228, 8.708]], "Si": [[1.059, 3.254, 2.913], [0.399, 9.528, 6.509], [0.721, 1.042, 0.96], [7.543, 6.912, 7.645], [7.582, 8.997, 3.299], [2.882, 3.358, 5.328], [7.3, 2.301, 0.143], [7.491, 2.401, 6.021], [3.095, 10.117, 7.314], [0.691, 6.113, 3.479], [5.881, 7.289, 5.14], [4.596, 5.189, 3.669], [3.331, 7.655, 3.515], [6.684, 4.141, 8.415], [2.155, 9.222, 1.261], [10.289, 6.647, 6.181], [4.003, 5.24, 9.456], [4.847, 0.972, 5.383], [9.989, 8.05, 1.87], [1.34, 4.74, 7.803], [3.994, 8.415, 9.805], [5.269, 4.089, 1.111]]}}, "run_times": ["a learned potential's quench at 7 K/ps in LAMMPS, 4 melts to a run, 4 runs (398 to 401 atoms): 3,164 to 3,946 s each on 4 vCPUs (AMD EPYC, Intel Xeon).", "a learned potential's quench of 6 small cells in LAMMPS (81 atoms): 206 s on 4 vCPUs (AMD EPYC).", "r²SCAN relaxation, 6 runs (79 to 81 atoms): 27 to 114 s each on 16 vCPUs (AMD EPYC, Intel Xeon).", "r²SCAN single point, 6 runs (79 to 81 atoms): 8 to 16 s each on 16 vCPUs (AMD EPYC, Intel Xeon).", "HSE06 single point, 6 runs (79 to 81 atoms): 15 to 41 s each on 16 vCPUs (AMD EPYC, Intel Xeon)."]}